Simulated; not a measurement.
{"material": "Fm-3m Au(111) on P6₃/mmc BN(0001)", "family": "metals on semiconductors and insulators", "design": {"substrate": "BN", "film": "Au", "fit": 1}, "method": "One abrupt interface between two stoichiometric slabs in vacuum, at 0 K, with the film strained to the substrate. Indices are on the axes of each space group's standard setting. Each crystal was relaxed beforehand in r²SCAN+rVV10 in VASP. The learned potential PET-MAD ranked its faces and endings, and with D3 chose the arrangement, and but for magnetic metals and some other magnets set the film's thinning and inner displacements and each slab's far face, which DFT holds as they are. r²SCAN+rVV10 in our DFT code (PAW, 480 eV, dipole correction) relaxed up to 6 Å on each side of the interface, and the same atoms of each slab alone, for up to three pairs of endings. The values are those of the pair with the highest work of separation less the cost of its two cuts, which is the potential's less what the bare slabs gain in DFT. Band edges are those of the unstrained bulk crystals in HSE06, plus any spin–orbit shift from r²SCAN in VASP, lined up by the atoms' potentials in each slab's middle, and followed to the interface along any field there.", "check_against_measurements": {"summary": "The barriers were compared with published measurements on 249 pairs, whatever face was measured and with a pair's two barriers related by its measured gap, and were 0.45 eV off for electrons and 0.53 for holes (root mean square), with the largest misses on wide gaps. Their differences between two substrates under one metal beat predicting none, though for electrons only narrowly without the gaps of over 5 eV, but those between two metals on one substrate didn't: they were 0.44 eV off against 0.38, though 70% of those measured at 0.2 eV or more had the right sign. The works were compared with those of 62 pairs, mostly from liquid drops on ceramics or glass and then raised by 28% (the median by which the solid metals' calculated surface energies exceed their liquids' measured surface tensions), and were 0.76 J/m² too high on average, most of all on nitrides, SiC and diamond, and their differences were worse than predicting none (1.04 against 0.54 J/m²). The dipole is unchecked. Where two metals' barriers were calculated to differ by 0.65 eV or more, the measured difference was typically a third of that, so a ranking of metals is the calculation's, and may not hold in real contacts. The 25 electron barriers that were calculated at 0.6 eV or less, with 1.5 eV or more for holes, were 0.5 eV too low on average. About a fifth of the library was added after this comparison: most of its magnets, ordered alloys and semimetals, every crystal of over 24 atoms, and those with Pr, Nd or a noble gas. Eleven electron barriers with those metals, seven of them Cr's, were then 0.77 eV off, or 0.43 without Cr on BN, which was 2.2 eV too low. Three more were stopped unfinished.", "properties": {"electron barrier": {"bar": "missed, with an error in a change of substrate of 0.63 eV, against a bar of 0.40 and 1.31 for predicting no change", "least_change_taken_as_resolved": "0.65 eV"}, "hole barrier": {"bar": "missed, with an error in a change of substrate of 0.80 eV, against a bar of 0.40 and 1.71 for predicting no change", "least_change_taken_as_resolved": "0.8 eV"}}, "failed": {"a barrier's change between two metals on one substrate": "an error of 0.44 eV, against a bar of 0.40 and 0.38 for predicting no change", "work of separation": "an error in a change of 1.04 J/m², against a bar of 0.45 and 0.54 for predicting no change"}}, "warnings": ["Nothing tests how far the two crystals would react in time, or whether this interface could be grown. Other faces, endings or oxygen contents can give very different values."], "caution": "Some of these results are doubtful; see the notes after them.", "substrate": {"formula": "BN", "space_group": "P6_3/mmc", "lattice_lengths_A": [2.502, 2.502, 6.471], "face": "(0001)", "cells_in_the_ending": 1, "outer_planes_before_relaxing": "BN, BN at 3.2 Å", "on_the_relaxed_bare_face": "each element's outermost atom lies at a depth of 0.0 Å for B and 0.0 Å for N", "hse06_gap_eV": 5.52, "r2scan_rvv10_gap_without_spin_orbit_coupling_eV": 4.72, "spin_orbit_coupling_included": false, "bare_ionisation_energy_eV": 6.58, "bare_electron_affinity_eV": 1.07}, "film": {"formula": "Au", "space_group": "Fm-3m", "lattice_lengths_A": [4.112, 4.112, 4.112], "face": "(111)", "cells_in_the_ending": 1, "outer_planes_before_relaxing": "Au, Au at 2.4 Å", "note": "The lattice lengths are the unstrained crystal's, and the bare levels the strained film's.", "bare_work_function_eV": 5.29}, "fit": "3 cells of Au(111) on 4 of BN(0001), with [11-2] along [11-20], in 21.7 Å² and 63 atoms; the film is strained by −0.6% and −0.6% in the plane and +0.9% along its normal", "values": {"electron_barrier_eV": 3.47, "hole_barrier_eV": 2.05, "work_of_separation_J_per_m2": 0.51, "shortest_distance_across_A": 3.34, "interface_dipole_eV": 0.76}, "standard_errors": {}, "definitions": {"electron_barrier_eV": "The substrate's conduction edge less the Fermi level.", "hole_barrier_eV": "The Fermi level less the substrate's valence edge.", "work_of_separation_J_per_m2": "The energy to part the interface into two relaxed slabs, with the film still strained.", "shortest_distance_across_A": "The shortest distance between an atom of the substrate and one of the film.", "interface_dipole_eV": "How far joining raises the film's levels against the substrate's, from where a common vacuum level puts them."}, "search": ["the learned potential PET-MAD, with D3's dispersion, relaxed 32 placings, and has a work of separation of 0.45 J/m² for this one", "BN ends, before relaxing and in one cell of its face, in BN, BN at 3.2 Å"], "other_endings": [], "bonding": "shortest distance across 3.34 Å (Au–N, the film's atom first); contacts within 1.17 times their covalent radii and 0.7 Å of both atoms' shortest: none", "structure": {"cell_A": [[5.005, 0.0, 0.0], [-2.502, 4.334, 0.0], [0.0, 0.0, 43.2]], "symbols": "B N B N B N B N B N B N B N B N B N B N B N B N B N B N B N B N B N B N B N B N B N B N B N B N Au Au Au Au Au Au Au Au Au Au Au Au Au Au Au", "substrate_atoms": 48, "positions_from_the_learned_potential_A": [[0.02, 1.44, 6.8], [1.27, 0.72, 6.8], [1.24, 0.71, 10.12], [-0.01, 1.44, 10.12], [0.0, 1.44, 13.49], [1.25, 0.72, 13.49], [1.25, 0.72, 16.73], [0.0, 1.44, 16.73], [0.01, 1.45, 20.08], [1.26, 0.73, 20.07], [1.26, 0.73, 23.36], [0.01, 1.45, 23.35], [-1.23, 3.61, 6.8], [0.02, 2.89, 6.8], [-0.01, 2.88, 10.12], [-1.26, 3.6, 10.12], [-1.25, 3.61, 13.49], [0.0, 2.89, 13.49], [0.0, 2.89, 16.73], [-1.25, 3.61, 16.73], [-1.24, 3.62, 20.08], [0.01, 2.9, 20.07], [0.01, 2.89, 23.36], [-1.24, 3.62, 23.35], [2.52, 1.44, 6.8], [3.77, 0.72, 6.8], [3.74, 0.71, 10.12], [2.49, 1.44, 10.12], [2.5, 1.44, 13.49], [3.75, 0.72, 13.49], [3.75, 0.72, 16.73], [2.5, 1.44, 16.73], [2.51, 1.45, 20.08], [3.76, 0.73, 20.07], [3.76, 0.73, 23.36], [2.51, 1.45, 23.36], [1.27, 3.61, 6.8], [2.52, 2.89, 6.8], [2.49, 2.88, 10.12], [1.24, 3.6, 10.12], [1.25, 3.61, 13.49], [2.5, 2.89, 13.49], [2.5, 2.89, 16.73], [1.25, 3.61, 16.73], [1.26, 3.62, 20.08], [2.51, 2.9, 20.07], [2.51, 2.89, 23.36], [1.26, 3.62, 23.35], [-0.82, 4.33, 36.4], [2.51, 1.44, 33.95], [0.84, 1.45, 31.55], [1.67, 0.0, 29.16], [2.51, 1.45, 26.72], [-0.82, 1.44, 36.4], [0.01, 2.89, 33.95], [-1.66, 2.89, 31.55], [-0.83, 1.45, 29.16], [0.0, 2.9, 26.71], [1.68, 2.89, 36.4], [-2.49, 4.33, 33.95], [3.35, 0.0, 31.55], [1.67, 2.89, 29.16], [0.0, 0.01, 26.71]], "relaxed_positions_A": [[0.02, 1.44, 6.8], [1.27, 0.72, 6.8], [1.24, 0.71, 10.12], [-0.01, 1.44, 10.12], [0.0, 1.44, 13.49], [1.25, 0.72, 13.49], [1.25, 0.72, 16.73], [0.0, 1.44, 16.73], [0.01, 1.45, 20.05], [1.26, 0.73, 20.05], [1.25, 0.72, 23.35], [0.0, 1.44, 23.34], [-1.23, 3.61, 6.8], [0.02, 2.89, 6.8], [-0.01, 2.88, 10.12], [-1.26, 3.6, 10.12], [-1.25, 3.61, 13.49], [0.0, 2.89, 13.49], [0.0, 2.89, 16.73], [-1.25, 3.61, 16.73], [-1.24, 3.62, 20.05], [0.01, 2.89, 20.05], [0.0, 2.89, 23.35], [-1.25, 3.61, 23.34], [2.52, 1.44, 6.8], [3.77, 0.72, 6.8], [3.74, 0.71, 10.12], [2.49, 1.44, 10.12], [2.5, 1.44, 13.49], [3.75, 0.72, 13.49], [3.75, 0.72, 16.73], [2.5, 1.44, 16.73], [2.51, 1.45, 20.05], [3.76, 0.73, 20.05], [3.76, 0.72, 23.35], [2.51, 1.44, 23.35], [1.27, 3.61, 6.8], [2.52, 2.89, 6.8], [2.49, 2.88, 10.12], [1.24, 3.6, 10.12], [1.25, 3.61, 13.49], [2.5, 2.89, 13.49], [2.5, 2.89, 16.73], [1.25, 3.61, 16.73], [1.26, 3.62, 20.05], [2.51, 2.89, 20.05], [2.51, 2.89, 23.35], [1.26, 3.61, 23.34], [-0.79, 4.39, 36.31], [2.54, 1.5, 33.86], [0.87, 1.51, 31.46], [1.68, 0.02, 29.1], [2.5, 1.43, 26.69], [-0.79, 1.5, 36.31], [0.04, 2.95, 33.86], [-1.63, 2.95, 31.46], [-0.82, 1.46, 29.1], [-0.0, 2.88, 26.69], [1.71, 2.95, 36.31], [-2.46, 4.39, 33.86], [3.38, 0.06, 31.46], [1.68, 2.91, 29.1], [-0.0, -0.01, 26.7]], "largest_force_eV_per_A": 0.025}, "notes_on_the_results": {"known_limit": "Against measurements of liquid metals on crystals with a gap, this method's works of separation did worse than predicting no change. They are those of ideal, clean faces, and can be many times the measured ones, above all on diamond, SiC and nitrides. "}, "run_times": ["structure search with the learned potential PET-MAD and D3 (63 atoms): 117 s on 16 vCPUs (Intel Xeon).", "r²SCAN+rVV10 potentials and edges of a bulk crystal in our DFT code (4 atoms): 3 s on 16 vCPUs (AMD EPYC).", "HSE06 band edges of a bulk crystal in our DFT code (4 atoms): 4 s on 16 vCPUs (AMD EPYC).", "r²SCAN+rVV10 relaxation of a slab in our DFT code, 3 runs (15 to 63 atoms): 13 to 108 s each on 16 vCPUs (AMD EPYC, Intel Xeon).", "r²SCAN+rVV10 single point of a slab in our DFT code, 3 runs (15 to 63 atoms): 26 to 79 s each on 16 vCPUs (AMD EPYC, Intel Xeon)."]}